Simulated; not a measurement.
{"formula": "Y2Si9B36C", "space_group": "Cm", "property": "orbital make-up of the electronic states", "method": {"name": "r²SCAN, with Löwdin's projections of the states", "program": "our DFT code", "known_error": "In our tests on 61 crystals, our DFT code and VASP agreed within 0.05 eV on a centre and 1 point on a share nine times in ten, but another choice of orbitals often changes a share by 10 to 60% of itself, and typically moves a centre by 0.1 eV, or by 0.3 for an early metal's d and 0.7 for a metal's p."}, "notes": ["Our DFT code projects the states on free atoms' orbitals, made orthogonal by Löwdin's method, and our own script averages over energy, so counts and shares are approximate.", "A shell's centre is the mean energy of the middle 80% of its filled states, over all its element's atoms, and its marks are the means around their 10% and 90% points. Its count includes its share of the bonds, so a formally empty shell has one too.", "Energies are from the valence-band top, and states are counted down to −17 eV. A shell may have gaps between its marks, so its centre is a mean and needn't be a level. Weight in a distant band can pull a mark far out, and the centre too.", "The shares of the highest filled and the lowest empty state are means over any states that are degenerate with them. Those within 0.3 eV can differ, since a flatter band nearby can outweigh that state.", "The rest of the states lies in shells that aren't named, such as most elements' outer s, or in no orbital, as between the atoms. Most metals' empty p shells aren't projected on, so their neighbours' counts and shares take in part of that weight.", "The d shell of Y is wide enough to take in part of the neighbours' states, so its weight in the filled states can be too high.", "The remaining notes are on the crystal's structure and ground state.", "In an intermetallic compound, boride, carbide or silicide of a transition metal, the gap in r²SCAN can be too wide as well as too narrow."], "structure": {"cell": {"a": 12.477, "b": 10.099, "c": 7.993, "beta": 105.43}, "sites": [["Y", "4b", 0.0007, 0.2492, -0.0008], ["Si", "2a", 0.0134, 0, 0.8352], ["Si", "2a", 0.1779, 0, 0.0724], ["Si", "2a", 0.3191, 0, 0.9275], ["Si", "2a", 0.4868, 0, 0.1583], ["Si", "2a", 0.7955, 0, 0.4554], ["Si", "4b", 0.2121, 0.1946, 0.2446], ["Si", "4b", 0.2899, 0.1934, 0.7529], ["B", "2a", 0.6249, 0, 0.0536], ["B", "2a", 0.7328, 0, 0.7726], ["B", "2a", 0.7562, 0, 0.203], ["B", "2a", 0.872, 0, 0.9332], ["B", "4b", 0.0151, 0.1571, 0.6743], ["B", "4b", 0.0385, 0.0866, 0.4789], ["B", "4b", 0.0541, 0.3251, 0.6985], ["B", "4b", 0.0931, 0.2209, 0.376], ["B", "4b", 0.1035, 0.3709, 0.5159], ["B", "4b", 0.1328, 0.2069, 0.6053], ["B", "4b", 0.1397, 0.41, 0.8698], ["B", "4b", 0.215, 0.3552, 0.0794], ["B", "4b", 0.2833, 0.3567, 0.9081], ["B", "4b", 0.358, 0.4099, 0.1237], ["B", "4b", 0.3708, 0.1996, 0.3929], ["B", "4b", 0.4021, 0.3546, 0.4929], ["B", "4b", 0.4108, 0.214, 0.6248], ["B", "4b", 0.4472, 0.3216, 0.3019], ["B", "4b", 0.4631, 0.0837, 0.5218], ["B", "4b", 0.4901, 0.1515, 0.3272], ["C", "2a", 0.6836, 0, 0.564]], "relaxed_in": "r²SCAN", "starting_structure": "a guess, made by putting other elements into another crystal's structure, and relaxing or resizing it with learned potentials"}, "values": {"filled_shells": {"Y 4d": {"electrons_per_atom": 1.8, "centre_eV": -4.22, "lower_mark_eV": null, "upper_mark_eV": -1.3}, "Si 3p": {"electrons_per_atom": 2.6, "centre_eV": -3.11, "lower_mark_eV": -8.0, "upper_mark_eV": -0.8}, "B 2p": {"electrons_per_atom": 2.4, "centre_eV": null, "lower_mark_eV": null, "upper_mark_eV": -1.3}, "C 2p": {"electrons_per_atom": 3.5, "centre_eV": -3.52, "lower_mark_eV": -7.8, "upper_mark_eV": -0.9}}, "shares_within_0.3_eV_of_the_valence_band_top_percent": {"B 2p": 56, "Si 3p": 28, "C 2p": 7, "Y 4d": 1, "the rest": 8}, "shares_within_0.3_eV_of_the_conduction_band_bottom_percent": {"Y 4d": 47, "B 2p": 35, "Si 3p": 8, "C 2p": 1, "the rest": 10}, "shares_of_the_highest_filled_state_percent": {"B 2p": 59, "Si 3p": 26, "C 2p": 8, "the rest": 7}, "shares_of_the_lowest_empty_state_percent": {"Y 4d": 55, "B 2p": 32, "Si 3p": 5, "the rest": 9}}, "ground_state": {"method": "r²SCAN", "program": "our DFT code", "energy_above_hull_meV_per_atom": 0, "magnetic_order": "none"}, "notes_on_the_results": {"notes": ["Part of B 2p lies far down, among the s bands, which pull its lower mark down to −11.2 eV, and can pull its centre too, which comes out at −4.94 eV, so neither is given as a value.", "Part of Y 4d lies far down, among the s bands, which pull its lower mark down to −9.4 eV, so that isn't given as a value."]}, "run_times": {"this_property": ["Our DFT code, r²SCAN single point with density of states (48 atoms, 4×4×4 k-mesh, 392-point k-mesh for the density of states): 2.8 min on 16 vCPUs (AMD EPYC)."]}}